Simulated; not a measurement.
{"material": "Pnma LaYO₃(100) on Fm-3m NiO(100)", "family": "junctions of semiconductors and insulators", "design": {"substrate": "NiO", "film": "LaYO3", "fit": 1}, "method": "One abrupt interface between two stoichiometric slabs in vacuum, at 0 K, with the film strained to the substrate. Indices are on the axes of each space group's standard setting. Each crystal was relaxed beforehand in r²SCAN+rVV10 in VASP. The learned potential PET-MAD ranked its faces and endings, and with D3 chose the arrangement, and but for magnetic metals and some other magnets set the film's thinning and inner displacements and each slab's far face, which DFT holds as they are. r²SCAN+rVV10 in our DFT code (PAW, 480 eV, dipole correction) relaxed up to 6 Å on each side of the interface, and the same atoms of each slab alone, for up to three pairs of endings. The values are those of the pair with the highest work of separation less the cost of its two cuts, which is the potential's less what the bare slabs gain in DFT. Band edges are those of the unstrained bulk crystals in HSE06, plus any spin–orbit shift from r²SCAN in VASP, lined up by the atoms' potentials in each slab's middle, and followed to the interface along any field there.", "check_against_measurements": {"summary": "The valence offsets were compared with published measurements on 103 pairs, whatever face was measured, and the conduction offsets on 40, many of them derived from measured gaps. They were 0.91 and 0.93 eV off (root mean square). Half of the valence offsets were within 0.38 eV, but 19 missed by over 1 eV, and the worst by 3.9 eV. Sorted afterwards, those with a face that is said to be made neutral by a partly filled plane, or with a warning of a field, did no better than predicting no change, and those with a gap of over 6 eV were about 1.2 eV off. The work and the dipole are unchecked. About a fifth of the library was added after this comparison: most of its magnets, ordered alloys and semimetals, every crystal of over 24 atoms, and those with Pr, Nd or a noble gas.", "properties": {"valence offset": {"bar": "missed, with a mean error in a change of 0.92 eV, against a bar of 0.35 and 1.76 for predicting no change", "least_change_taken_as_resolved": "0.95 eV"}, "conduction offset": {"bar": "missed, with a mean error in a change of 0.70 eV, against a bar of 0.35 and 1.42 for predicting no change", "least_change_taken_as_resolved": "0.95 eV"}}}, "known_limit": "Our DFT code often warns that a k-mesh, which is shifted off Γ, lacks the crystal's symmetry. For 107 bulk crystals with that warning, the HSE06 gaps were within 0.1 eV of VASP's. Its effect on the slabs is untested.", "warnings": ["HSE06 can miss a magnet's gap by over 1 eV. It makes those of iron(III)'s and chromium(III)'s oxides too wide, and those of manganese(II)'s compounds too narrow.", "Nothing tests how far the two crystals would react in time, or whether this interface could be grown. Other faces, endings or oxygen contents can give very different values."], "substrate": {"formula": "NiO", "space_group": "Fm-3m", "lattice_lengths_A": [4.149, 4.149, 4.149], "face": "(100)", "cells_in_the_ending": 1, "outer_planes_before_relaxing": "Ni₂O₂, Ni₂O₂ at 2.1 Å", "on_the_relaxed_bare_face": "each element's outermost atom lies at a depth of 0.0 Å for O and 0.0 Å for Ni", "space_group_note": "The group is that without the spins. The cell was relaxed in a magnetic order of lower symmetry.", "hse06_gap_eV": 4.63, "r2scan_rvv10_gap_without_spin_orbit_coupling_eV": 2.4, "spin_orbit_coupling_included": false, "bare_ionisation_energy_eV": 6.06, "bare_electron_affinity_eV": 1.44}, "film": {"formula": "LaYO3", "space_group": "Pnma", "lattice_lengths_A": [6.075, 8.487, 5.868], "face": "(100)", "cells_in_the_ending": 1, "outer_planes_before_relaxing": "O₂, LaO at 0.8 Å, Y₂ at 1.2 Å, LaO at 1.5 Å", "on_the_relaxed_bare_face": "each element's outermost atom lies at a depth of 0.0 Å for O, 0.7 Å for La and 0.8 Å for Y", "note": "The lattice lengths are the unstrained crystal's, and the bare levels the strained film's.", "hse06_gap_eV": 6.36, "r2scan_rvv10_gap_without_spin_orbit_coupling_eV": 4.99, "spin_orbit_coupling_included": true, "bare_ionisation_energy_eV": 6.47, "bare_electron_affinity_eV": 0.12}, "fit": "1 cell of LaYO₃(100) on 3 of NiO(100), with [001] along [01-1], in 51.6 Å² and 168 atoms; the film is strained by +3.8% and −0.1% in the plane and −1.3% along its normal", "values": {"valence_offset_eV": -0.77, "conduction_offset_eV": 0.96, "work_of_separation_J_per_m2": 1.22, "shortest_distance_across_A": 1.99, "interface_dipole_eV": -0.36, "alignment": "straddling (type I), with the lower conduction edge in NiO and the higher valence edge in NiO"}, "standard_errors": {}, "definitions": {"valence_offset_eV": "The film's valence edge less the substrate's.", "conduction_offset_eV": "The film's conduction edge less the substrate's.", "work_of_separation_J_per_m2": "The energy to part the interface into two relaxed slabs, with the film still strained.", "shortest_distance_across_A": "The shortest distance between an atom of the substrate and one of the film.", "interface_dipole_eV": "How far joining raises the film's levels against the substrate's, from where a common vacuum level puts them."}, "search": ["the learned potential PET-MAD, with D3's dispersion, relaxed 32 placings, and has a work of separation of 1.02 J/m² for this one", "NiO ends, before relaxing and in one cell of its face, in Ni₂O₂, Ni₂O₂ at 2.1 Å", "LaYO₃ ends, before relaxing and in one cell of its face, in O₂, LaO at 0.8 Å, Y₂ at 1.2 Å, LaO at 1.5 Å", "the potential has no spin, and was given Mg in place of Ni"], "other_endings": [], "bonding": "shortest distance across 1.99 Å (O–Ni, the film's atom first); contacts within 1.17 times their covalent radii and 0.7 Å of both atoms' shortest: O–Ni 3.9 per nm² at 1.99–2.00 Å, Y–O 1.9 per nm² at 2.88 Å, La–O 3.9 per nm² at 2.89–3.19 Å, La–Ni 3.9 per nm² at 3.06–3.42 Å, Y–Ni 3.9 per nm² at 3.23–3.30 Å", "magnetism": ["bulk NiO is antiferromagnetic, with 1.6 µB on Ni, which came lowest from 3 collinear starts in VASP's r²SCAN before it was relaxed, by 170 meV for each magnetic atom; longer and non-collinear orders weren't tried, and the real crystal's may differ", "in our DFT code's spheres, which differ from VASP's, its magnetic atoms nearest the interface have 1.5 to 1.6 µB on Ni, against 1.6 µB on Ni at the bare face; inside the slab they have 1.6 µB on Ni", "NiO's cells are counted as magnetic ones, and its slab's moments needn't cancel", "with spins started as in the bulk, the joined cell has 0.0 µB, and its parts 0.0"], "moments_of_the_structures_atoms_bohr_magnetons": [1.56, 0.06, -1.56, -0.06, 1.58, -0.03, -1.58, 0.03, 1.56, -0.0, -1.56, 0.0, 1.57, -0.0, -1.57, 0.0, 1.57, -0.0, -1.57, -0.0, 1.57, 0.0, -1.57, 0.0, 1.56, 0.0, -1.57, 0.0, 1.57, -0.02, -1.56, -0.03, 1.57, -0.04, -1.53, 0.05, 1.56, 0.06, -1.56, -0.06, 1.58, -0.03, -1.58, 0.03, 1.56, -0.0, -1.56, 0.0, 1.57, -0.0, -1.57, 0.0, 1.57, 0.0, -1.57, 0.0, 1.57, -0.0, -1.57, -0.0, 1.56, 0.0, -1.56, -0.0, 1.57, 0.05, -1.57, -0.04, 1.5, -0.04, -1.48, 0.05, 1.56, 0.06, -1.56, -0.06, 1.58, -0.03, -1.58, 0.03, 1.56, -0.0, -1.56, 0.0, 1.57, -0.0, -1.57, 0.0, 1.57, -0.0, -1.57, 0.0, 1.57, 0.0, -1.57, 0.0, 1.56, -0.01, -1.57, 0.0, 1.56, -0.02, -1.58, -0.05, 1.57, -0.06, -1.5, 0.05, 0.0, -0.0, 0.0, -0.0, 0.0, -0.0, -0.0, 0.0, 0.0, 0.0, 0.0, -0.0, 0.0, -0.0, 0.0, -0.0, -0.0, 0.0, 0.0, 0.0, 0.0, 0.0, 0.0, -0.0, 0.0, -0.0, -0.0, -0.0, -0.0, -0.0, 0.0, -0.0, -0.0, 0.0, -0.0, -0.0, -0.0, -0.0, -0.0, -0.0, 0.0, 0.0, -0.0, 0.0, -0.0, -0.0, 0.0, -0.0, 0.0, 0.0, 0.0, 0.0, -0.0, 0.0, 0.0, -0.0, 0.0, -0.02, 0.04, 0.05], "structure": {"cell_A": [[0.0, 5.862, 0.0], [-8.809, 0.0, 0.0], [0.0, 0.0, 50.4]], "symbols": "Ni O Ni O Ni O Ni O Ni O Ni O Ni O Ni O Ni O Ni O Ni O Ni O Ni O Ni O Ni O Ni O Ni O Ni O Ni O Ni O Ni O Ni O Ni O Ni O Ni O Ni O Ni O Ni O Ni O Ni O Ni O Ni O Ni O Ni O Ni O Ni O Ni O Ni O Ni O Ni O Ni O Ni O Ni O Ni O Ni O Ni O Ni O Ni O Ni O Ni O Ni O Ni O Ni O Ni O O O O La Y Y La O O O O O O La Y Y La O O O O O O La Y Y La O O O O O O La Y Y La O O O O O O La Y Y La O O O O O O La Y Y La O O O", "substrate_atoms": 108, "positions_from_the_learned_potential_A": [[-5.88, 5.84, 7.42], [-4.41, 1.44, 7.4], [-5.88, 2.91, 7.42], [-4.41, 4.37, 7.4], [-4.41, 1.44, 9.51], [-5.88, 2.91, 9.54], [-4.41, 4.37, 9.51], [-5.87, 5.84, 9.53], [-5.87, 2.91, 11.62], [-4.41, 4.37, 11.64], [-5.87, 5.84, 11.62], [-4.41, 1.44, 11.64], [-4.4, 4.37, 13.73], [-5.87, 5.84, 13.73], [-4.4, 1.44, 13.73], [-5.87, 2.91, 13.73], [-5.87, 5.84, 15.8], [-4.4, 1.45, 15.8], [-5.87, 2.91, 15.8], [-4.4, 4.38, 15.8], [-4.4, 1.45, 17.88], [-5.87, 2.92, 17.88], [-4.4, 4.38, 17.88], [-5.87, 5.85, 17.88], [-5.88, 2.92, 19.99], [-4.4, 4.38, 19.96], [-5.88, 5.85, 19.99], [-4.4, 1.45, 19.97], [-4.43, 4.38, 22.08], [-5.86, 5.84, 22.07], [-4.42, 1.44, 22.08], [-5.88, 2.92, 22.07], [-5.83, 0.0, 24.44], [-4.35, 1.47, 24.15], [-5.9, 2.91, 24.17], [-4.38, 4.33, 24.26], [-2.94, 5.84, 7.42], [-1.47, 1.44, 7.4], [-2.94, 2.91, 7.42], [-1.47, 4.37, 7.4], [-1.47, 1.44, 9.51], [-2.94, 2.91, 9.54], [-1.47, 4.37, 9.51], [-2.94, 5.84, 9.53], [-2.94, 2.91, 11.62], [-1.47, 4.37, 11.64], [-2.94, 5.84, 11.62], [-1.47, 1.44, 11.64], [-1.47, 4.37, 13.73], [-2.94, 5.84, 13.73], [-1.47, 1.44, 13.73], [-2.94, 2.91, 13.73], [-2.94, 5.84, 15.8], [-1.47, 1.45, 15.8], [-2.94, 2.91, 15.8], [-1.47, 4.38, 15.8], [-1.47, 1.45, 17.88], [-2.94, 2.92, 17.88], [-1.47, 4.38, 17.88], [-2.94, 5.85, 17.88], [-2.93, 2.92, 19.98], [-1.46, 4.38, 19.96], [-2.94, 5.84, 19.98], [-1.47, 1.45, 19.96], [-1.44, 4.39, 22.08], [-2.93, 5.83, 22.06], [-1.46, 1.44, 22.08], [-2.93, 2.92, 22.04], [-2.95, 5.81, 24.09], [-1.53, 1.47, 24.26], [-2.93, 2.92, 24.08], [-1.47, 4.35, 24.22], [-0.0, 5.84, 7.42], [-7.34, 1.44, 7.4], [-0.0, 2.91, 7.42], [-7.34, 4.37, 7.4], [-7.34, 1.44, 9.51], [-0.0, 2.91, 9.54], [-7.34, 4.37, 9.51], [-0.0, 5.84, 9.53], [-0.0, 2.91, 11.62], [-7.34, 4.37, 11.64], [-0.0, 5.84, 11.62], [-7.34, 1.44, 11.64], [-7.34, 4.37, 13.73], [-8.81, 5.84, 13.73], [-7.34, 1.44, 13.73], [-8.81, 2.91, 13.73], [-8.81, 5.84, 15.8], [-7.34, 1.45, 15.8], [-8.81, 2.91, 15.8], [-7.34, 4.38, 15.8], [-7.34, 1.45, 17.88], [-8.81, 2.92, 17.88], [-7.34, 4.38, 17.88], [-8.81, 5.85, 17.88], [-8.8, 2.91, 19.99], [-7.34, 4.38, 19.97], [-8.8, 5.85, 19.99], [-7.34, 1.45, 19.97], [-7.34, 4.42, 22.13], [-0.01, 5.86, 22.07], [-7.33, 1.42, 22.13], [-0.0, 2.91, 22.07], [-8.81, 0.01, 24.43], [-7.33, 1.47, 24.22], [-8.78, 2.91, 24.12], [-7.35, 4.39, 24.18], [-0.53, 3.26, 42.99], [-4.64, 3.25, 43.0], [-2.59, 0.44, 42.5], [-6.99, 3.93, 42.32], [-4.69, 1.23, 42.18], [-0.49, 1.23, 42.18], [-2.59, 4.04, 42.1], [-6.99, 1.68, 41.98], [-8.49, 5.28, 41.01], [-5.48, 5.27, 41.02], [-0.97, 2.13, 40.33], [-4.21, 2.13, 40.33], [-2.59, 4.72, 39.67], [-6.99, 0.89, 39.57], [-4.77, 4.01, 39.26], [-0.4, 4.01, 39.27], [-2.59, 1.17, 38.93], [-6.99, 3.28, 39.03], [-8.52, 5.74, 38.03], [-5.44, 5.76, 38.04], [-1.05, 2.83, 37.44], [-4.12, 2.82, 37.44], [-2.58, 0.29, 36.59], [-6.99, 4.11, 36.53], [-4.79, 1.05, 36.24], [-0.38, 1.05, 36.24], [-2.58, 3.85, 35.96], [-6.99, 1.81, 35.89], [-8.53, 5.14, 35.05], [-5.45, 5.16, 35.04], [-1.04, 2.22, 34.44], [-4.12, 2.21, 34.44], [-2.58, 4.74, 33.59], [-6.98, 0.93, 33.53], [-4.78, 3.98, 33.24], [-0.38, 3.98, 33.24], [-2.59, 1.18, 32.95], [-6.99, 3.23, 32.89], [-8.52, 5.74, 32.04], [-5.44, 5.76, 32.05], [-1.05, 2.83, 31.44], [-4.12, 2.82, 31.44], [-2.57, 0.34, 30.47], [-6.97, 4.1, 30.57], [-4.79, 1.06, 30.22], [-0.36, 1.07, 30.28], [-2.61, 3.85, 29.94], [-6.98, 1.78, 29.91], [-8.58, 5.09, 29.12], [-5.3, 5.01, 29.17], [-1.01, 2.27, 28.42], [-4.07, 2.25, 28.41], [-2.6, 4.64, 27.51], [-7.09, 1.06, 27.52], [-4.9, 4.1, 27.28], [-0.27, 4.1, 27.31], [-2.49, 1.03, 27.16], [-6.99, 3.31, 27.03], [-0.2, 0.22, 26.43], [-5.35, 0.16, 26.41]], "relaxed_positions_A": [[-5.88, 5.84, 7.42], [-4.41, 1.44, 7.4], [-5.88, 2.91, 7.42], [-4.41, 4.37, 7.4], [-4.41, 1.44, 9.51], [-5.88, 2.91, 9.54], [-4.41, 4.37, 9.51], [-5.87, 5.84, 9.53], [-5.87, 2.91, 11.62], [-4.41, 4.37, 11.64], [-5.87, 5.84, 11.62], [-4.41, 1.44, 11.64], [-4.4, 4.37, 13.73], [-5.87, 5.84, 13.73], [-4.4, 1.44, 13.73], [-5.87, 2.91, 13.73], [-5.87, 5.84, 15.8], [-4.4, 1.45, 15.8], [-5.87, 2.91, 15.8], [-4.4, 4.38, 15.8], [-4.4, 1.45, 17.88], [-5.87, 2.92, 17.88], [-4.4, 4.38, 17.88], [-5.87, 5.85, 17.88], [-5.88, 2.92, 19.97], [-4.4, 4.38, 19.97], [-5.87, 5.85, 19.98], [-4.4, 1.45, 19.96], [-4.42, 4.38, 22.06], [-5.86, 5.85, 22.08], [-4.41, 1.46, 22.04], [-5.86, 2.92, 22.05], [-5.81, 0.03, 24.3], [-4.33, 1.5, 24.06], [-5.91, 2.93, 24.11], [-4.38, 4.33, 24.19], [-2.94, 5.84, 7.42], [-1.47, 1.44, 7.4], [-2.94, 2.91, 7.42], [-1.47, 4.37, 7.4], [-1.47, 1.44, 9.51], [-2.94, 2.91, 9.54], [-1.47, 4.37, 9.51], [-2.94, 5.84, 9.53], [-2.94, 2.91, 11.62], [-1.47, 4.37, 11.64], [-2.94, 5.84, 11.62], [-1.47, 1.44, 11.64], [-1.47, 4.37, 13.73], [-2.94, 5.84, 13.73], [-1.47, 1.44, 13.73], [-2.94, 2.91, 13.73], [-2.94, 5.84, 15.8], [-1.47, 1.45, 15.8], [-2.94, 2.91, 15.8], [-1.47, 4.38, 15.8], [-1.47, 1.45, 17.88], [-2.94, 2.92, 17.88], [-1.47, 4.38, 17.88], [-2.94, 5.85, 17.88], [-2.93, 2.92, 19.96], [-1.46, 4.38, 19.96], [-2.93, 5.85, 19.96], [-1.47, 1.45, 19.97], [-1.44, 4.39, 22.06], [-2.93, 5.83, 22.03], [-1.46, 1.45, 22.06], [-2.93, 2.93, 22.02], [-2.96, 5.81, 24.03], [-1.55, 1.49, 24.17], [-2.93, 2.95, 24.04], [-1.46, 4.35, 24.16], [-0.0, 5.84, 7.42], [-7.34, 1.44, 7.4], [-0.0, 2.91, 7.42], [-7.34, 4.37, 7.4], [-7.34, 1.44, 9.51], [-0.0, 2.91, 9.54], [-7.34, 4.37, 9.51], [-0.0, 5.84, 9.53], [-0.0, 2.91, 11.62], [-7.34, 4.37, 11.64], [-0.0, 5.84, 11.62], [-7.34, 1.44, 11.64], [-7.34, 4.37, 13.73], [-8.81, 5.84, 13.73], [-7.34, 1.44, 13.73], [-8.81, 2.91, 13.73], [-8.81, 5.84, 15.8], [-7.34, 1.45, 15.8], [-8.81, 2.91, 15.8], [-7.34, 4.38, 15.8], [-7.34, 1.45, 17.88], [-8.81, 2.92, 17.88], [-7.34, 4.38, 17.88], [-8.81, 5.85, 17.88], [-8.8, 2.92, 19.97], [-7.34, 4.38, 19.97], [-8.8, 5.85, 19.98], [-7.34, 1.45, 19.97], [-7.34, 4.41, 22.08], [-0.01, 5.86, 22.08], [-7.33, 1.44, 22.08], [-0.01, 2.91, 22.04], [-8.81, 0.02, 24.28], [-7.32, 1.5, 24.14], [-8.78, 2.91, 24.06], [-7.35, 4.38, 24.09], [-0.54, 3.25, 42.76], [-4.65, 3.25, 42.77], [-2.6, 0.44, 42.28], [-7.0, 3.92, 42.09], [-4.7, 1.22, 41.96], [-0.5, 1.22, 41.95], [-2.6, 4.04, 41.88], [-7.0, 1.68, 41.76], [-8.5, 5.27, 40.79], [-5.5, 5.27, 40.79], [-0.99, 2.12, 40.1], [-4.23, 2.12, 40.1], [-2.6, 4.72, 39.45], [-7.0, 0.89, 39.34], [-4.79, 4.01, 39.04], [-0.41, 4.01, 39.04], [-2.61, 1.17, 38.7], [-7.0, 3.28, 38.8], [-8.53, 5.74, 37.81], [-5.45, 5.76, 37.82], [-1.06, 2.82, 37.22], [-4.14, 2.81, 37.22], [-2.59, 0.29, 36.37], [-7.0, 4.11, 36.3], [-4.8, 1.05, 36.02], [-0.39, 1.05, 36.02], [-2.59, 3.85, 35.73], [-7.0, 1.8, 35.67], [-8.55, 5.13, 34.82], [-5.46, 5.15, 34.81], [-1.05, 2.22, 34.22], [-4.14, 2.2, 34.21], [-2.6, 4.74, 33.37], [-6.99, 0.92, 33.3], [-4.8, 3.98, 33.02], [-0.39, 3.98, 33.02], [-2.6, 1.18, 32.73], [-7.0, 3.22, 32.67], [-8.53, 5.74, 31.81], [-5.45, 5.76, 31.82], [-1.06, 2.82, 31.22], [-4.14, 2.81, 31.22], [-2.58, 0.32, 30.31], [-6.98, 4.09, 30.32], [-4.79, 1.06, 30.0], [-0.39, 1.06, 30.04], [-2.62, 3.86, 29.71], [-6.99, 1.76, 29.7], [-8.63, 5.08, 28.89], [-5.28, 5.01, 28.95], [-1.04, 2.29, 28.2], [-4.09, 2.27, 28.19], [-2.6, 4.68, 27.29], [-7.08, 1.08, 27.28], [-4.88, 4.1, 27.03], [-0.31, 4.1, 27.05], [-2.52, 1.05, 26.85], [-6.99, 3.34, 26.87], [-0.19, 0.25, 26.24], [-5.29, 0.21, 26.22]], "largest_force_eV_per_A": 0.055}, "run_times": ["structure search with the learned potential PET-MAD and D3 (168 atoms): 426 s on 16 vCPUs (Intel Xeon).", "r²SCAN+rVV10 potentials and edges of a bulk crystal in our DFT code, 2 runs (4 to 20 atoms): 7 to 8 s each on 16 vCPUs (AMD EPYC).", "HSE06 band edges of a bulk crystal in our DFT code (4 atoms): 9 s on 16 vCPUs (AMD EPYC).", "HSE06 band edges of a bulk crystal in our DFT code (20 atoms): 29 s on 60 vCPUs (AMD EPYC).", "r²SCAN+rVV10 relaxation of a slab in our DFT code, 4 runs (60 to 168 atoms): 46 to 3,969 s each on 16 vCPUs (AMD EPYC, Intel Xeon).", "r²SCAN+rVV10 single point of a slab in our DFT code (168 atoms): 395 s on 60 vCPUs (AMD EPYC).", "r²SCAN+rVV10 single point of a slab in our DFT code, 2 runs (60 to 108 atoms): 73 to 236 s each on 16 vCPUs (AMD EPYC, Intel Xeon)."]}